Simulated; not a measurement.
{"series": "Paramagnetic C on a site of N, at the charge 0, with S = 1/2", "what_changes": "the host or the site, and with them perhaps the atom that holds the spin", "about": "These values are gathered from the members' own records, and the series may have further members that aren't given here. A pair of members is compared in the methods that have both. The methods disagree on it if two put it in opposite orders, each by more than any stated margin, and it's otherwise too close to tell if one is within that margin. Signs are counted likewise. A percentage is null where the mean size is within the margin. Agreement between methods doesn't show that they're right.", "quantities": [{"quantity": "the isotropic hyperfine coupling of ¹³C, in MHz", "methods_and_checks": ["These are calculated by DFT in VASP, in HSE06, a dielectric-dependent PBE0, r²SCAN and PBEsol, all at HSE06's static structure, with no spin–orbit coupling. Even in the hybrids, a small isotropic part can be off by tens of per cent or more for that reason, as each record's tests on radicals show. Each cell has one k-point. For the same spin density a coupling goes as 1/S. Against measured couplings, HSE06's median error in size was 7% for nuclei other than transition-metal guests' own, which passed our check, and 39% for those, which missed it: d³ and d⁵ ions were too small, and the d⁷ and d⁸ ions of Co, Ni and Cu too large."], "members": [{"member": "C_N(0) in bulk hexagonal BN", "HSE06": 28.5, "DD-PBE0": 28.7, "r²SCAN": 66.7}, {"member": "C_N(0) in cubic BN", "HSE06": 12.7, "DD-PBE0": 12.1, "r²SCAN": 38.7}, {"member": "C_N(0) in orthorhombic Si₂N₂O", "HSE06": 58.0, "DD-PBE0": 60.1, "r²SCAN": 108.0}, {"member": "C_N(0) in wurtzite AlN", "HSE06": 19.1, "DD-PBE0": 17.9, "r²SCAN": 62.1}, {"member": "C_N(0) in β-Si₃N₄", "note": "on site 1 of N's 2 kinds (3 Si at a mean 1.73 Å in the crystal)", "HSE06": 57.2, "DD-PBE0": 56.6, "r²SCAN": 106.0}]}, {"quantity": "the net spin in the space that is nearer to the guest than to any other atom, in electrons", "methods_and_checks": ["These are calculated by DFT in VASP, in HSE06, a dielectric-dependent PBE0, r²SCAN and PBEsol, all at HSE06's static structure, with no spin–orbit coupling. Even in the hybrids, a small isotropic part can be off by tens of per cent or more for that reason, as each record's tests on radicals show. Each cell has one k-point. For the same spin density a coupling goes as 1/S. Against measured couplings, HSE06's median error in size was 7% for nuclei other than transition-metal guests' own, which passed our check, and 39% for those, which missed it: d³ and d⁵ ions were too small, and the d⁷ and d⁸ ions of Co, Ni and Cu too large."], "members": [{"member": "C_N(0) in bulk hexagonal BN", "HSE06": 0.614, "DD-PBE0": 0.618, "r²SCAN": 0.599, "PBEsol": 0.523}, {"member": "C_N(0) in cubic BN", "HSE06": 0.378, "DD-PBE0": 0.373, "r²SCAN": 0.338, "PBEsol": 0.278}, {"member": "C_N(0) in orthorhombic Si₂N₂O", "HSE06": 0.797, "DD-PBE0": 0.806, "r²SCAN": 0.788, "PBEsol": 0.734}, {"member": "C_N(0) in wurtzite AlN", "HSE06": 0.616, "DD-PBE0": 0.614, "r²SCAN": 0.6, "PBEsol": 0.533}, {"member": "C_N(0) in β-Si₃N₄", "note": "on site 1 of N's 2 kinds (3 Si at a mean 1.73 Å in the crystal)", "HSE06": 0.73, "DD-PBE0": 0.73, "r²SCAN": 0.723, "PBEsol": 0.654}], "agreement": {"margin": 0.02, "all methods": {"on_each_member's_sign": {"agree": 5, "disagree": 0}, "on_each_pair's_order": {"agree": 9, "disagree": 0, "too_close_to_tell": 1}}, "DD-PBE0 against HSE06": {"on_each_member's_sign": {"agree": 5, "disagree": 0}, "on_each_pair's_order": {"agree": 9, "disagree": 0, "too_close_to_tell": 1}, "mean_difference": 0.0012, "mean_absolute_difference_as_percent_of_the_mean_size": 0.6, "mean_absolute_difference_in_changes_between_members_as_percent_of_their_mean_size": 3.6}, "r²SCAN against HSE06": {"on_each_member's_sign": {"agree": 5, "disagree": 0}, "on_each_pair's_order": {"agree": 9, "disagree": 0, "too_close_to_tell": 1}, "mean_difference": -0.0174, "mean_absolute_difference_as_percent_of_the_mean_size": 2.8, "mean_absolute_difference_in_changes_between_members_as_percent_of_their_mean_size": 7.7}, "PBEsol against HSE06": {"on_each_member's_sign": {"agree": 5, "disagree": 0}, "on_each_pair's_order": {"agree": 9, "disagree": 0, "too_close_to_tell": 1}, "mean_difference": -0.0826, "mean_absolute_difference_as_percent_of_the_mean_size": 13.2, "mean_absolute_difference_in_changes_between_members_as_percent_of_their_mean_size": 9.3}}}]}